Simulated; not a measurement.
{"formula": "Ca2GeTe4", "space_group": "Pnma", "property": "Bader charges", "method": {"name": "r²SCAN+rVV10, with Bader's analysis of the density", "program": "our DFT code", "known_error": "In our tests on over 100 crystals, our DFT code's and VASP's mean charges of an element differed by 0.01 e in the median, and by about 0.3 e at most, in perchlorates, where our DFT code's match a calculation with all the electrons."}, "notes": ["A Bader charge is not an oxidation state: in a salt it's usually smaller, and in an alloy it also counts how the atoms share the space.", "Our own script averages the atoms' charges, and gives any maximum of the density on a bond between two like atoms of a non-metal or metalloid to those atoms.", "The values leave out spin–orbit coupling.", "The remaining notes are on the crystal's structure and ground state.", "Without spin–orbit coupling, a narrow gap in r²SCAN+rVV10 of a compound of Sb, Te, Hg or Tl can be too wide as well as too narrow.", "With spin–orbit coupling a gap in r²SCAN+rVV10 is usually too narrow, so it needn't be nearer the real one than the gap without."], "caution": "The crystal's structure or ground state is in some doubt; see the notes after the results.", "structure": {"cell": {"a": 15.201, "b": 9.173, "c": 7.169}, "sites": [["Ca", "4a", 0, 0, 0], ["Ca", "4c", 0.2287, 0.25, 0.4754], ["Ge", "4c", 0.4093, 0.25, 0.898], ["Te", "4c", 0.0672, 0.25, 0.7409], ["Te", "4c", 0.4087, 0.25, 0.2561], ["Te", "8d", 0.1732, 0.5308, 0.2468]], "relaxed_in": "r²SCAN+rVV10", "starting_structure": "a guess, made by putting other elements into another crystal's structure, and relaxing or resizing it with learned potentials"}, "values": {"mean_charges_e": {"Ca": 1.47, "Ge": 0.51, "Te": -0.86}, "mean_basin_volumes_Å3": {"Ca": 15.0, "Ge": 20.4, "Te": 49.7}}, "ground_state": {"method": "r²SCAN+rVV10", "program": "our DFT code", "energy_above_hull_meV_per_atom": 66, "magnetic_order": "none"}, "notes_on_the_results": {"notes": ["The remaining notes are on the crystal's structure and ground state.", "The ground state's band edges weren't searched for again with spin–orbit coupling, so its gap with that may be too wide."]}, "run_times": {"this_property": ["Our DFT code, r²SCAN+rVV10 single point with Bader charges (28 atoms, 48 k-points): 38 s on 16 vCPUs (AMD EPYC)."]}}